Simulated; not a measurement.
{"series": "Ordered monolayers: R–COOH → RCOO* + ½ H₂; bare Rh(111); 4.02 molecules per nm²", "what_changes": "the tail", "about": "These values are gathered from the members' own records, and the series may have further members that aren't given here. A pair of members is compared in the methods that have both. The methods disagree on it if two put it in opposite orders, each by more than any stated margin, and it's otherwise too close to tell if one is within that margin. Signs are counted likewise. A percentage is null where the mean size is within the margin. Agreement between methods doesn't show that they're right.", "quantities": [{"quantity": "the energy of the equation, per molecule, in eV", "methods_and_checks": ["Plane-wave PAW DFT in VASP 6.6.1, at 0 K with no vibrations. rev-vdW-DF2 relaxed the structures, and r²SCAN+rVV10, optB88-vdW and BEEF-vdW are single points on those. These calculations missed our marks against measured monolayers, as their changes of work function are off by 69 to 87%, mostly too negative, and their energies are unchecked. A second, harder search of 55 random layers found a packing over 0.1 eV lower for 3 of them, by up to 0.3 eV (16%). It moved their changes of work function, which depend strongly on the packing, by about 0.14 eV (12%) on average, and by up to 1.6 eV."], "members": [{"member": "R = ethyl", "rev-vdW-DF2": -1.02, "r²SCAN+rVV10": -1.2, "optB88-vdW": -1.17, "BEEF-vdW": -0.71}, {"member": "R = butyl", "rev-vdW-DF2": -1.13, "r²SCAN+rVV10": -1.3, "optB88-vdW": -1.35, "BEEF-vdW": -0.82}, {"member": "R = pentafluorophenyl", "rev-vdW-DF2": -1.41, "r²SCAN+rVV10": -1.7, "optB88-vdW": -1.71, "BEEF-vdW": -1.17}, {"member": "R = phenyl", "note": "This layer is overcrowded: in rev-vdW-DF2 that of 3.22 per nm², at -1.75 eV a molecule, is lower even per area.", "rev-vdW-DF2": -1.2, "r²SCAN+rVV10": -1.42, "optB88-vdW": -1.41, "BEEF-vdW": -0.9}, {"member": "R = benzyl", "note": "This layer is overcrowded: in rev-vdW-DF2 that of 3.22 per nm², at -1.95 eV a molecule, is lower even per area.", "rev-vdW-DF2": -1.35, "r²SCAN+rVV10": -1.62, "optB88-vdW": -1.62, "BEEF-vdW": -0.78}, {"member": "R = octyl", "rev-vdW-DF2": -1.45, "r²SCAN+rVV10": -1.66, "optB88-vdW": -1.81, "BEEF-vdW": -1.07}, {"member": "R = 11-aminoundecyl", "rev-vdW-DF2": -1.81, "r²SCAN+rVV10": -2.04, "optB88-vdW": -2.31, "BEEF-vdW": -1.37}, {"member": "R = 11-hydroxyundecyl", "rev-vdW-DF2": -1.79, "r²SCAN+rVV10": -2.01, "optB88-vdW": -2.28, "BEEF-vdW": -1.36}, {"member": "R = undec-10-enyl", "rev-vdW-DF2": -1.64, "r²SCAN+rVV10": -1.86, "optB88-vdW": -2.09, "BEEF-vdW": -1.26}, {"member": "R = undecyl", "rev-vdW-DF2": -1.7, "r²SCAN+rVV10": -1.9, "optB88-vdW": -2.16, "BEEF-vdW": -1.29}, {"member": "R = 12,12,12-trifluorododecyl", "rev-vdW-DF2": -1.86, "r²SCAN+rVV10": -2.09, "optB88-vdW": -2.39, "BEEF-vdW": -1.48}, {"member": "R = biphenyl-4-yl", "rev-vdW-DF2": -1.5, "r²SCAN+rVV10": -1.73, "optB88-vdW": -1.82, "BEEF-vdW": -1.1}], "agreement": {"margin": 0.1, "all methods": {"on_each_member's_sign": {"agree": 12, "disagree": 0}, "on_each_pair's_order": {"agree": 48, "disagree": 1, "too_close_to_tell": 17}}, "r²SCAN+rVV10 against rev-vdW-DF2": {"on_each_member's_sign": {"agree": 12, "disagree": 0}, "on_each_pair's_order": {"agree": 54, "disagree": 0, "too_close_to_tell": 12}, "mean_difference": -0.223, "mean_absolute_difference_as_percent_of_the_mean_size": 14.9, "mean_absolute_difference_in_changes_between_members_as_percent_of_their_mean_size": 11.2}, "optB88-vdW against rev-vdW-DF2": {"on_each_member's_sign": {"agree": 12, "disagree": 0}, "on_each_pair's_order": {"agree": 55, "disagree": 0, "too_close_to_tell": 11}, "mean_difference": -0.355, "mean_absolute_difference_as_percent_of_the_mean_size": 23.9, "mean_absolute_difference_in_changes_between_members_as_percent_of_their_mean_size": 46.0}, "BEEF-vdW against rev-vdW-DF2": {"on_each_member's_sign": {"agree": 12, "disagree": 0}, "on_each_pair's_order": {"agree": 49, "disagree": 1, "too_close_to_tell": 16}, "mean_difference": 0.379, "mean_absolute_difference_as_percent_of_the_mean_size": 25.5, "mean_absolute_difference_in_changes_between_members_as_percent_of_their_mean_size": 28.6}}}, {"quantity": "the change of work function, in eV", "methods_and_checks": ["Plane-wave PAW DFT in VASP 6.6.1, at 0 K with no vibrations. rev-vdW-DF2 relaxed the structures, and r²SCAN+rVV10, optB88-vdW and BEEF-vdW are single points on those. These calculations missed our marks against measured monolayers, as their changes of work function are off by 69 to 87%, mostly too negative, and their energies are unchecked. A second, harder search of 55 random layers found a packing over 0.1 eV lower for 3 of them, by up to 0.3 eV (16%). It moved their changes of work function, which depend strongly on the packing, by about 0.14 eV (12%) on average, and by up to 1.6 eV."], "members": [{"member": "R = ethyl", "rev-vdW-DF2": -1.57, "r²SCAN+rVV10": -1.51, "optB88-vdW": -1.51, "BEEF-vdW": -1.37}, {"member": "R = butyl", "rev-vdW-DF2": -1.57, "r²SCAN+rVV10": -1.52, "optB88-vdW": -1.52, "BEEF-vdW": -1.38}, {"member": "R = pentafluorophenyl", "rev-vdW-DF2": 0.09, "r²SCAN+rVV10": 0.13, "optB88-vdW": 0.17, "BEEF-vdW": 0.32}, {"member": "R = phenyl", "note": "This layer is overcrowded: in rev-vdW-DF2 that of 3.22 per nm², at -1.75 eV a molecule, is lower even per area.", "rev-vdW-DF2": -1.67, "r²SCAN+rVV10": -1.62, "optB88-vdW": -1.62, "BEEF-vdW": -1.48}, {"member": "R = benzyl", "note": "This layer is overcrowded: in rev-vdW-DF2 that of 3.22 per nm², at -1.95 eV a molecule, is lower even per area.", "rev-vdW-DF2": -1.29, "r²SCAN+rVV10": -1.24, "optB88-vdW": -1.25, "BEEF-vdW": -1.1}, {"member": "R = octyl", "rev-vdW-DF2": -1.42, "r²SCAN+rVV10": -1.36, "optB88-vdW": -1.37, "BEEF-vdW": -1.22}, {"member": "R = 11-aminoundecyl", "rev-vdW-DF2": -1.27, "r²SCAN+rVV10": -1.22, "optB88-vdW": -1.22, "BEEF-vdW": -1.07}, {"member": "R = 11-hydroxyundecyl", "rev-vdW-DF2": -1.93, "r²SCAN+rVV10": -1.88, "optB88-vdW": -1.89, "BEEF-vdW": -1.72}, {"member": "R = undec-10-enyl", "rev-vdW-DF2": -1.16, "r²SCAN+rVV10": -1.09, "optB88-vdW": -1.1, "BEEF-vdW": -0.96}, {"member": "R = undecyl", "rev-vdW-DF2": -1.48, "r²SCAN+rVV10": -1.42, "optB88-vdW": -1.43, "BEEF-vdW": -1.28}, {"member": "R = 12,12,12-trifluorododecyl", "rev-vdW-DF2": -0.21, "r²SCAN+rVV10": -0.15, "optB88-vdW": -0.17, "BEEF-vdW": 0.0}, {"member": "R = biphenyl-4-yl", "rev-vdW-DF2": -1.75, "r²SCAN+rVV10": -1.71, "optB88-vdW": -1.71, "BEEF-vdW": -1.57}], "agreement": {"margin": 0.3, "all methods": {"on_each_member's_sign": {"agree": 10, "disagree": 0, "too_close_to_tell": 2}, "on_each_pair's_order": {"agree": 37, "disagree": 0, "too_close_to_tell": 29}}, "r²SCAN+rVV10 against rev-vdW-DF2": {"on_each_member's_sign": {"agree": 10, "disagree": 0, "too_close_to_tell": 2}, "on_each_pair's_order": {"agree": 37, "disagree": 0, "too_close_to_tell": 29}, "mean_difference": 0.0533, "mean_absolute_difference_as_percent_of_the_mean_size": 4.2, "mean_absolute_difference_in_changes_between_members_as_percent_of_their_mean_size": 1.6}, "optB88-vdW against rev-vdW-DF2": {"on_each_member's_sign": {"agree": 10, "disagree": 0, "too_close_to_tell": 2}, "on_each_pair's_order": {"agree": 37, "disagree": 0, "too_close_to_tell": 29}, "mean_difference": 0.0508, "mean_absolute_difference_as_percent_of_the_mean_size": 4.0, "mean_absolute_difference_in_changes_between_members_as_percent_of_their_mean_size": 1.9}, "BEEF-vdW against rev-vdW-DF2": {"on_each_member's_sign": {"agree": 10, "disagree": 0, "too_close_to_tell": 2}, "on_each_pair's_order": {"agree": 37, "disagree": 0, "too_close_to_tell": 29}, "mean_difference": 0.2, "mean_absolute_difference_as_percent_of_the_mean_size": 15.6, "mean_absolute_difference_in_changes_between_members_as_percent_of_their_mean_size": 2.2}}}]}